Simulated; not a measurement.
{"formula": "Sr2Pd21As6", "space_group": "Fm-3m", "property": "plasma frequency and Fermi velocity", "method": {"name": "r²SCAN", "program": "The DFT code and BoltzTraP2 26.3.1", "known_error": "In our tests on 28 metals, its plasma frequencies missed the measured ones by 13% in the median and were mostly too high, most of all in the magnets Fe and FeSn, at 1.7 and 2.6 times the measured."}, "notes": ["BoltzTraP2 interpolated the bands from 120 irreducible k-points. The sums over the Fermi surface are at 300 K, without spin–orbit coupling. The plasma frequency is Drude's, unscreened. All electrons are taken to have one mean free path λ, which isn't calculated. Correlations that make electrons heavier are left out."], "values": {"plasma_frequency_eV": 2.66, "rms_fermi_velocity_1e5_m_per_s": 4.21, "resistivity_times_mean_free_path_1e-16_ohm_m2": 32.8}, "structure": {"cell": {"a": 12.469}, "sites": [["Sr", "8c", 0.25, 0.25, 0.25], ["Pd", "4a", 0, 0, 0], ["Pd", "32f", 0.3867, 0.3867, 0.3867], ["Pd", "48h", 0, 0.1736, 0.1736], ["As", "24e", 0.261, 0, 0]], "relaxed_in": "r²SCAN", "starting_structure": "a guess, made by putting other elements into another crystal's structure, and relaxing or resizing it with learned potentials"}, "ground_state": {"method": "r²SCAN", "program": "dft", "energy_above_hull_meV_per_atom": 0, "magnetic_order": "none"}, "notes_on_the_results": {"notes": ["On their own k-mesh, these sums have 0.25 states per eV and atom at the Fermi level."]}, "run_times": {"this_property": ["r²SCAN single point with band energies, 7 runs (29 atoms, 5×5×5 k-mesh): from 20 s (bands at 16 k-points) to 3.9 min (bands at 320 k-points) on 16 vCPUs (Intel Xeon), summing to 14 min.", "BoltzTraP2, band interpolation and Boltzmann transport, 4 runs (29 atoms, 7 bands): from 3 s (16 irreducible k-points) to 4 s (22 irreducible k-points) on 4 vCPUs (Intel Xeon), summing to 13 s.", "Together these used 3.7 vCPU-hours."]}}